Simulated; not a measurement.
{"material": "R-3c LaAlO₃(0001) on P6₃/mmc BaNiO₃(10-10)", "family": "junctions of semiconductors and insulators", "design": {"substrate": "BaNiO3", "film": "LaAlO3", "fit": 1}, "method": "One abrupt interface between two stoichiometric slabs in vacuum, at 0 K, with the film strained to the substrate. Indices are on the axes of each space group's standard setting. Each crystal was relaxed beforehand in r²SCAN+rVV10 in VASP. The learned potential PET-MAD ranked its faces and endings, and with D3 chose the arrangement, and but for magnetic metals and some other magnets set the film's thinning and inner displacements and each slab's far face, which DFT holds as they are. r²SCAN+rVV10 in our DFT code (PAW, 480 eV, dipole correction) relaxed up to 6 Å on each side of the interface, and the same atoms of each slab alone, for up to three pairs of endings. The values are those of the pair with the highest work of separation less the cost of its two cuts, which is the potential's less what the bare slabs gain in DFT. Band edges are those of the unstrained bulk crystals in HSE06, plus any spin–orbit shift from r²SCAN in VASP, lined up by the atoms' potentials in each slab's middle, and followed to the interface along any field there.", "check_against_measurements": {"summary": "The valence offsets were compared with published measurements on 103 pairs, whatever face was measured, and the conduction offsets on 40, many of them derived from measured gaps. They were 0.91 and 0.93 eV off (root mean square). Half of the valence offsets were within 0.38 eV, but 19 missed by over 1 eV, and the worst by 3.9 eV. Sorted afterwards, those with a face that is said to be made neutral by a partly filled plane, or with a warning of a field, did no better than predicting no change, and those with a gap of over 6 eV were about 1.2 eV off. The work and the dipole are unchecked. About a fifth of the library was added after this comparison: most of its magnets, ordered alloys and semimetals, every crystal of over 24 atoms, and those with Pr, Nd or a noble gas.", "properties": {"valence offset": {"bar": "missed, with a mean error in a change of 0.92 eV, against a bar of 0.35 and 1.76 for predicting no change", "least_change_taken_as_resolved": "0.95 eV"}, "conduction offset": {"bar": "missed, with a mean error in a change of 0.70 eV, against a bar of 0.35 and 1.42 for predicting no change", "least_change_taken_as_resolved": "0.95 eV"}}}, "warnings": ["Nothing tests how far the two crystals would react in time, or whether this interface could be grown. Other faces, endings or oxygen contents can give very different values."], "caution": "Some of these results are doubtful; see the notes after them.", "substrate": {"formula": "BaNiO3", "space_group": "P6_3/mmc", "lattice_lengths_A": [5.616, 5.616, 4.764], "face": "(10-10)", "cells_in_the_ending": 1, "outer_planes_before_relaxing": "BaO, O₂ at 0.9 Å, Ni₂ at 1.6 Å, O₂ at 2.3 Å", "on_the_relaxed_bare_face": "each element's outermost atom lies at a depth of 0.0 Å for O, 0.0 Å for Ba and 1.4 Å for Ni", "hse06_gap_eV": 3.2, "r2scan_rvv10_gap_without_spin_orbit_coupling_eV": 1.62, "spin_orbit_coupling_included": true, "bare_ionisation_energy_eV": 5.28, "bare_electron_affinity_eV": 2.09}, "film": {"formula": "LaAlO3", "space_group": "R-3c", "lattice_lengths_A": [5.35, 5.35, 13.066], "face": "(0001)", "cells_in_the_ending": 2, "outer_planes_before_relaxing": "LaO₃, Al₂ at 1.1 Å, La₂O₆ at 2.2 Å", "on_the_relaxed_bare_face": "each element's outermost atom lies at a depth of 0.0 Å for O, 0.2 Å for La and 1.3 Å for Al", "note": "The lattice lengths are the unstrained crystal's, and the bare levels the strained film's.", "hse06_gap_eV": 5.24, "r2scan_rvv10_gap_without_spin_orbit_coupling_eV": 4.34, "spin_orbit_coupling_included": true, "bare_ionisation_energy_eV": 7.31, "bare_electron_affinity_eV": 2.07}, "fit": "2 cells of LaAlO₃(0001) on 2 of BaNiO₃(10-10), with [2-1-10] along [1-210], in 53.5 Å² and 190 atoms; the film is strained by +5.0% and +2.8% in the plane and −1.4% along its normal", "values": {"valence_offset_eV": -0.37, "conduction_offset_eV": 1.68, "work_of_separation_J_per_m2": 1.06, "shortest_distance_across_A": 2.59, "interface_dipole_eV": 1.66, "alignment": "straddling (type I), with the lower conduction edge in BaNiO₃ and the higher valence edge in BaNiO₃"}, "standard_errors": {}, "definitions": {"valence_offset_eV": "The film's valence edge less the substrate's.", "conduction_offset_eV": "The film's conduction edge less the substrate's.", "work_of_separation_J_per_m2": "The energy to part the interface into two relaxed slabs, with the film still strained.", "shortest_distance_across_A": "The shortest distance between an atom of the substrate and one of the film.", "interface_dipole_eV": "How far joining raises the film's levels against the substrate's, from where a common vacuum level puts them."}, "search": ["the learned potential PET-MAD, with D3's dispersion, relaxed 32 placings, and has a work of separation of 1.14 J/m² for this one", "BaNiO₃ ends, before relaxing and in one cell of its face, in BaO, O₂ at 0.9 Å, Ni₂ at 1.6 Å, O₂ at 2.3 Å", "LaAlO₃(0001) is made neutral by a partly filled outer plane, and ends, before relaxing and in 2 cells of its face, in LaO₃, Al₂ at 1.1 Å, La₂O₆ at 2.2 Å"], "other_endings": [], "bonding": "shortest distance across 2.59 Å (La–O, the film's atom first); contacts within 1.17 times their covalent radii and 0.7 Å of both atoms' shortest: La–O 5.6 per nm² at 2.59–2.84 Å, O–Ba 5.6 per nm² at 2.60–2.85 Å, La–Ni 1.9 per nm² at 3.26 Å, Al–Ba 1.9 per nm² at 3.35 Å", "structure": {"cell_A": [[0.0, 5.616, 0.0], [-9.527, 0.0, 0.0], [0.0, 0.0, 57.6]], "symbols": "Ba O O O Ni Ni O O O Ba Ba O O O Ni Ni O O O Ba Ba O O O Ni Ni O O O Ba Ba O O O Ni Ni O O O Ba Ba O O O Ni Ni O O O Ba Ba O O O Ni Ni O O O Ba Ba O O O Ni Ni O O O Ba Ba O O O Ni Ni O O O Ba Ba O O O Ni Ni O O O Ba Ba O O O Ni Ni O O O Ba La O O O Al Al La O O O La O O O Al Al La O O O La O O O Al Al La O O O La O O O Al Al La O O O La O O O Al Al La O O O La O O O Al Al La O O O La O O O Al Al La O O O La O O O Al Al La O O O La O O O Al Al O O La O", "substrate_atoms": 100, "positions_from_the_learned_potential_A": [[-1.19, 2.81, 6.8], [-1.19, 0.0, 6.79], [-3.57, 4.34, 7.52], [-3.57, 1.27, 7.52], [-2.39, 0.0, 8.2], [-4.75, 0.0, 8.2], [-1.19, 1.26, 8.93], [-1.19, 4.36, 8.93], [-3.57, 0.0, 9.67], [-3.58, 2.81, 9.91], [-1.19, 5.62, 11.51], [-1.19, 2.81, 11.68], [-3.57, 1.56, 12.41], [-3.57, 4.06, 12.41], [-2.38, 2.81, 13.13], [-4.76, 2.81, 13.13], [-1.19, 4.06, 13.85], [-1.19, 1.56, 13.85], [-3.57, 2.81, 14.57], [-3.57, 0.0, 14.75], [-1.19, 2.81, 16.37], [-1.19, 5.62, 16.55], [-3.57, 4.37, 17.27], [-3.57, 1.25, 17.27], [-2.38, 5.62, 17.99], [-4.76, 5.62, 17.99], [-1.19, 1.25, 18.71], [-1.19, 4.37, 18.71], [-3.57, 5.62, 19.43], [-3.57, 2.81, 19.61], [-1.19, 5.62, 21.23], [-1.19, 2.81, 21.41], [-3.57, 1.56, 22.13], [-3.57, 4.06, 22.13], [-2.38, 2.81, 22.85], [-4.76, 2.81, 22.85], [-1.19, 4.06, 23.57], [-1.19, 1.56, 23.57], [-3.57, 2.81, 24.29], [-3.59, 0.0, 24.49], [-1.2, 2.79, 26.06], [-1.14, 5.6, 26.33], [-3.55, 4.35, 27.02], [-3.51, 1.24, 27.05], [-2.34, 5.58, 27.78], [-4.72, 5.6, 27.76], [-1.16, 1.23, 28.48], [-1.15, 4.31, 28.45], [-3.55, 5.55, 29.19], [-3.41, 2.74, 29.29], [-5.96, 2.81, 6.8], [-5.95, 0.0, 6.79], [-8.33, 4.34, 7.52], [-8.33, 1.27, 7.52], [-7.15, 0.0, 8.2], [-9.52, 0.0, 8.2], [-5.95, 1.26, 8.93], [-5.95, 4.36, 8.93], [-8.33, 0.0, 9.67], [-8.34, 2.81, 9.91], [-5.95, 5.62, 11.51], [-5.95, 2.81, 11.68], [-8.34, 1.56, 12.41], [-8.34, 4.06, 12.41], [-7.15, 2.81, 13.13], [0.0, 2.81, 13.13], [-5.95, 4.06, 13.85], [-5.95, 1.56, 13.85], [-8.34, 2.81, 14.57], [-8.34, 0.0, 14.75], [-5.95, 2.81, 16.37], [-5.95, 5.62, 16.55], [-8.34, 4.37, 17.27], [-8.34, 1.25, 17.27], [-7.15, 5.62, 17.99], [0.0, 5.62, 17.99], [-5.95, 1.25, 18.71], [-5.95, 4.37, 18.71], [-8.34, 5.62, 19.43], [-8.34, 2.81, 19.61], [-5.95, 5.62, 21.23], [-5.95, 2.81, 21.41], [-8.34, 1.56, 22.13], [-8.34, 4.06, 22.13], [-7.15, 2.81, 22.85], [0.0, 2.81, 22.85], [-5.95, 4.06, 23.57], [-5.95, 1.56, 23.57], [-8.34, 2.81, 24.29], [-8.33, 0.0, 24.48], [-5.94, 2.82, 26.1], [-5.91, 0.02, 26.3], [-8.28, 4.38, 27.01], [-8.31, 1.25, 27.03], [-7.1, 0.0, 27.73], [-9.49, 5.6, 27.77], [-5.92, 1.26, 28.53], [-5.92, 4.4, 28.51], [-8.24, 5.59, 29.19], [-8.5, 2.8, 29.24], [-1.4, 3.53, 50.53], [-8.81, 2.43, 50.3], [-1.05, 0.15, 50.52], [-3.65, 3.2, 50.81], [-4.45, 3.22, 49.31], [-9.32, 0.9, 49.53], [-7.77, 3.34, 48.44], [-2.95, 3.53, 48.33], [-0.4, 4.39, 48.36], [-0.87, 1.67, 48.28], [-2.89, 0.42, 48.32], [-7.82, 0.54, 48.52], [-5.08, 1.74, 48.51], [-5.5, 4.48, 48.57], [-1.37, 3.23, 47.3], [-6.14, 0.43, 47.56], [-4.61, 3.25, 46.24], [-9.33, 2.98, 46.23], [-2.41, 1.97, 46.25], [-1.96, 4.79, 46.26], [-9.27, 0.4, 46.31], [-4.53, 0.19, 46.37], [-7.09, 4.73, 46.32], [-6.77, 1.92, 46.37], [-7.75, 3.2, 45.23], [-2.96, 0.42, 45.21], [-1.39, 3.21, 44.15], [-6.16, 3.43, 44.15], [-3.6, 4.51, 44.15], [-3.95, 1.71, 44.15], [-6.16, 0.4, 44.15], [-1.39, 0.62, 44.15], [-8.36, 1.7, 44.15], [-8.71, 4.51, 44.15], [-4.57, 3.22, 43.08], [-9.33, 0.41, 43.08], [-7.74, 3.23, 42.0], [-2.97, 3.0, 42.0], [-5.53, 1.92, 42.01], [-5.18, 4.72, 42.0], [-2.98, 0.42, 42.0], [-7.74, 0.19, 42.0], [-0.77, 4.73, 42.01], [-0.42, 1.92, 42.0], [-1.39, 3.22, 40.93], [-6.16, 0.41, 40.93], [-4.57, 3.21, 39.86], [-9.33, 3.43, 39.86], [-6.77, 4.51, 39.85], [-7.12, 1.71, 39.86], [-9.33, 0.4, 39.86], [-4.57, 0.62, 39.86], [-2.01, 1.7, 39.85], [-2.36, 4.51, 39.86], [-7.74, 3.22, 38.78], [-2.98, 0.41, 38.78], [-1.39, 3.23, 37.71], [-6.15, 3.0, 37.71], [-8.71, 1.92, 37.71], [-8.36, 4.72, 37.7], [-6.16, 0.42, 37.71], [-1.39, 0.19, 37.71], [-3.95, 4.73, 37.71], [-3.6, 1.92, 37.7], [-4.59, 3.2, 36.61], [-9.33, 0.44, 36.61], [-7.8, 3.24, 35.58], [-3.01, 3.51, 35.49], [-0.51, 4.57, 35.5], [-0.78, 1.76, 35.58], [-2.96, 0.38, 35.63], [-7.76, 0.64, 35.61], [-5.11, 1.63, 35.6], [-5.63, 4.46, 35.62], [-1.4, 3.21, 34.38], [-6.2, 0.35, 34.51], [-4.64, 3.16, 33.41], [-9.31, 3.04, 33.42], [-2.42, 1.9, 33.5], [-2.07, 4.85, 33.09], [-9.33, 0.41, 33.38], [-4.62, 5.59, 33.52], [-7.28, 4.73, 33.5], [-6.68, 1.97, 33.63], [-7.7, 2.95, 32.51], [-3.19, 0.56, 32.61], [-6.58, 3.58, 31.27], [-4.14, 1.51, 31.47], [-6.28, 0.22, 30.81], [-8.25, 1.43, 31.6]], "relaxed_positions_A": [[-1.19, 2.81, 6.8], [-1.19, 0.0, 6.79], [-3.57, 4.34, 7.52], [-3.57, 1.27, 7.52], [-2.39, 0.0, 8.2], [-4.75, 0.0, 8.2], [-1.19, 1.26, 8.93], [-1.19, 4.36, 8.93], [-3.57, 0.0, 9.67], [-3.58, 2.81, 9.91], [-1.19, 5.62, 11.51], [-1.19, 2.81, 11.68], [-3.57, 1.56, 12.41], [-3.57, 4.06, 12.41], [-2.38, 2.81, 13.13], [-4.76, 2.81, 13.13], [-1.19, 4.06, 13.85], [-1.19, 1.56, 13.85], [-3.57, 2.81, 14.57], [-3.57, 0.0, 14.75], [-1.19, 2.81, 16.37], [-1.19, 5.62, 16.55], [-3.57, 4.37, 17.27], [-3.57, 1.25, 17.27], [-2.38, 5.62, 17.99], [-4.76, 5.62, 17.99], [-1.19, 1.25, 18.71], [-1.19, 4.37, 18.71], [-3.57, 5.62, 19.43], [-3.57, 2.81, 19.61], [-1.19, 5.62, 21.23], [-1.19, 2.81, 21.41], [-3.57, 1.56, 22.13], [-3.57, 4.06, 22.13], [-2.38, 2.81, 22.85], [-4.76, 2.81, 22.85], [-1.19, 4.06, 23.57], [-1.19, 1.56, 23.57], [-3.57, 2.81, 24.29], [-3.59, 0.0, 24.49], [-1.2, 2.79, 26.07], [-1.12, 5.6, 26.3], [-3.54, 4.36, 26.99], [-3.51, 1.23, 27.03], [-2.33, 5.58, 27.75], [-4.71, 5.6, 27.74], [-1.15, 1.22, 28.45], [-1.13, 4.32, 28.42], [-3.53, 5.55, 29.15], [-3.43, 2.74, 29.28], [-5.96, 2.81, 6.8], [-5.95, 0.0, 6.79], [-8.33, 4.34, 7.52], [-8.33, 1.27, 7.52], [-7.15, 0.0, 8.2], [-9.52, 0.0, 8.2], [-5.95, 1.26, 8.93], [-5.95, 4.36, 8.93], [-8.33, 0.0, 9.67], [-8.34, 2.81, 9.91], [-5.95, 5.62, 11.51], [-5.95, 2.81, 11.68], [-8.34, 1.56, 12.41], [-8.34, 4.06, 12.41], [-7.15, 2.81, 13.13], [0.0, 2.81, 13.13], [-5.95, 4.06, 13.85], [-5.95, 1.56, 13.85], [-8.34, 2.81, 14.57], [-8.34, 0.0, 14.75], [-5.95, 2.81, 16.37], [-5.95, 5.62, 16.55], [-8.34, 4.37, 17.27], [-8.34, 1.25, 17.27], [-7.15, 5.62, 17.99], [0.0, 5.62, 17.99], [-5.95, 1.25, 18.71], [-5.95, 4.37, 18.71], [-8.34, 5.62, 19.43], [-8.34, 2.81, 19.61], [-5.95, 5.62, 21.23], [-5.95, 2.81, 21.41], [-8.34, 1.56, 22.13], [-8.34, 4.06, 22.13], [-7.15, 2.81, 22.85], [0.0, 2.81, 22.85], [-5.95, 4.06, 23.57], [-5.95, 1.56, 23.57], [-8.34, 2.81, 24.29], [-8.32, 0.0, 24.49], [-5.94, 2.82, 26.11], [-5.9, 0.02, 26.28], [-8.27, 4.38, 26.99], [-8.3, 1.25, 27.02], [-7.09, -0.0, 27.72], [-9.48, 5.6, 27.75], [-5.91, 1.24, 28.51], [-5.91, 4.4, 28.47], [-8.24, 5.59, 29.16], [-8.49, 2.8, 29.24], [-1.41, 3.54, 50.53], [-8.82, 2.44, 50.3], [-1.06, 0.16, 50.52], [-3.66, 3.21, 50.81], [-4.46, 3.23, 49.31], [-9.32, 0.9, 49.53], [-7.77, 3.34, 48.44], [-2.95, 3.54, 48.32], [-0.4, 4.39, 48.36], [-0.88, 1.67, 48.28], [-2.9, 0.42, 48.32], [-7.83, 0.55, 48.52], [-5.08, 1.74, 48.51], [-5.51, 4.48, 48.57], [-1.38, 3.23, 47.29], [-6.14, 0.44, 47.56], [-4.61, 3.25, 46.23], [-9.34, 2.98, 46.23], [-2.42, 1.98, 46.25], [-1.97, 4.79, 46.26], [-9.28, 0.4, 46.31], [-4.54, 0.19, 46.37], [-7.1, 4.74, 46.32], [-6.77, 1.93, 46.37], [-7.76, 3.21, 45.23], [-2.97, 0.43, 45.21], [-1.4, 3.21, 44.15], [-6.16, 3.44, 44.15], [-3.6, 4.51, 44.15], [-3.95, 1.71, 44.15], [-6.16, 0.4, 44.15], [-1.4, 0.63, 44.15], [-8.37, 1.71, 44.15], [-8.72, 4.52, 44.15], [-4.57, 3.22, 43.07], [-9.34, 0.41, 43.07], [-7.75, 3.23, 42.0], [-2.98, 3.0, 42.0], [-5.54, 1.93, 42.0], [-5.19, 4.73, 42.0], [-2.99, 0.42, 42.0], [-7.75, 0.2, 42.0], [-0.78, 4.73, 42.0], [-0.43, 1.92, 42.0], [-1.4, 3.22, 40.93], [-6.16, 0.41, 40.93], [-4.58, 3.21, 39.86], [-9.34, 3.44, 39.85], [-6.78, 4.51, 39.85], [-7.13, 1.71, 39.86], [-9.34, 0.4, 39.86], [-4.58, 0.63, 39.85], [-2.02, 1.71, 39.85], [-2.37, 4.52, 39.86], [-7.75, 3.22, 38.78], [-2.99, 0.41, 38.78], [-1.4, 3.23, 37.71], [-6.16, 3.0, 37.71], [-8.72, 1.93, 37.71], [-8.37, 4.73, 37.7], [-6.16, 0.42, 37.71], [-1.39, 0.2, 37.71], [-3.95, 4.73, 37.71], [-3.6, 1.92, 37.7], [-4.6, 3.21, 36.62], [-9.34, 0.44, 36.62], [-7.81, 3.25, 35.59], [-3.02, 3.51, 35.49], [-0.51, 4.58, 35.5], [-0.78, 1.77, 35.57], [-2.96, 0.39, 35.64], [-7.77, 0.65, 35.59], [-5.12, 1.64, 35.59], [-5.64, 4.46, 35.6], [-1.41, 3.23, 34.37], [-6.21, 0.36, 34.49], [-4.62, 3.17, 33.44], [-9.31, 3.06, 33.41], [-2.42, 1.9, 33.49], [-2.08, 4.84, 33.1], [-9.36, 0.42, 33.39], [-4.63, 5.6, 33.49], [-7.28, 4.75, 33.46], [-6.67, 1.97, 33.59], [-7.7, 2.97, 32.5], [-3.19, 0.56, 32.6], [-6.6, 3.59, 31.22], [-4.13, 1.48, 31.44], [-6.3, 0.25, 30.88], [-8.27, 1.45, 31.58]], "largest_force_eV_per_A": 0.069}, "notes_on_the_results": {"warnings": ["In the slab of LaAlO₃, the elements' potentials have shifted from the bulk's by amounts that differ by 0.32 eV, and their mean places its edges.", "LaAlO₃'s bare levels, and so the dipole, are those of its partly filled plane, and may be far from a real surface's. So may the line-up, where the crystals hardly bond."]}, "run_times": ["structure search with the learned potential PET-MAD and D3 (190 atoms): 439 s on 16 vCPUs (Intel Xeon).", "r²SCAN+rVV10 potentials and edges of a bulk crystal in our DFT code, 2 runs (10 atoms): 5 to 9 s each on 16 vCPUs (AMD EPYC, Intel Xeon).", "HSE06 band edges of a bulk crystal in our DFT code, 2 runs (10 atoms): 6 to 9 s each on 16 vCPUs (AMD EPYC).", "r²SCAN+rVV10 relaxation of a slab in our DFT code, 3 runs (90 to 190 atoms): 143 to 763 s each on 16 vCPUs (Intel Xeon).", "r²SCAN+rVV10 single point of a slab in our DFT code, 3 runs (90 to 190 atoms): 31 to 322 s each on 16 vCPUs (AMD EPYC, Intel Xeon)."]}